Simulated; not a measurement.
{"formula": "Fr5HF4", "space_group": "I4/m", "property": "effective masses", "method": {"name": "r²SCAN+rVV10 without spin–orbit coupling or phonons, as the bare bands' conductivity masses, averaged over each edge's carriers at 300 K", "program": "The DFT code and BoltzTraP2 26.3.1", "known_error": "In our tests against HSE06 with spin–orbit coupling, r²SCAN's mean masses were 8% off for the electrons of 12 semiconductors and 13% off for the holes of nine, which were mostly too light."}, "notes": ["A carrier's mass is the harmonic mean over directions.", "The distance to the next band is the least at one k-point, among the states within 0.1 eV of the edge.", "Spin–orbit coupling on its heavy atoms can change the masses markedly.", "Coordinates of k are in the reciprocal axes of the conventional cell.", "The remaining notes are on the crystal's structure and ground state.", "Nearly all the compounds of Fr from which the hull is built are copies of like elements' compounds, so a missing competing phase is likelier than usual.", "The gap in r²SCAN+rVV10 is typically 20 to 30% too narrow, by our tests."], "structure": {"cell": {"a": 9.706, "c": 6.138}, "sites": [["Fr", "2a", 0, 0, 0], ["Fr", "8h", 0.194, 0.3966, 0], ["H", "2b", 0, 0, 0.5], ["F", "8h", 0.1031, 0.7004, 0]], "relaxed_in": "r²SCAN+rVV10", "starting_structure": "a guess, made by putting other elements into another crystal's structure, with its cell estimated from like compounds, by learned potentials and a fit to DFT's volumes"}, "values": {"electron_mass_mₑ": 0.6, "electron_masses_by_direction_mₑ": {"in the ab plane": 0.79, "along c": 0.41}, "electron_density_of_states_mass_mₑ": 0.63, "effective_density_of_conduction_states_at_300_K_per_cm3": 1.2e+19, "conduction_bottom_at": "Γ", "distance_to_the_next_conduction_band_eV": 0.93, "hole_mass_mₑ": 1.5, "hole_masses_by_direction_mₑ": {"in the ab plane": 39, "along c": 0.5}, "hole_density_of_states_mass_mₑ": 6.4, "effective_density_of_valence_states_at_300_K_per_cm3": 4e+20, "valence_top_at": "zone-boundary point k = (0.5, 0.5, 0.5)", "distance_to_the_next_valence_band_eV": 2.65}, "ground_state": {"method": "r²SCAN+rVV10", "program": "dft", "energy_above_hull_meV_per_atom": 1, "magnetic_order": "none"}, "run_times": {"this_property": ["r²SCAN+rVV10 single point with band energies, 2 runs (10 atoms, 32 k-points): 29 s (bands at 31 k-points) and 33 s (bands at 30 k-points) on 4 vCPUs (AMD EPYC).", "r²SCAN+rVV10 single point with band energies, 4 runs (10 atoms, 32 k-points): from 19 s (bands at 260 k-points) to 49 s (bands at 320 k-points) on 16 vCPUs, summing to 1.9 min.", "BoltzTraP2, band interpolation and Boltzmann transport (10 atoms, 3 bands, 453 irreducible k-points): 14 s on 4 vCPUs (Intel Xeon).", "Together these used 35 vCPU-minutes."]}}